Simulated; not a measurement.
{"reaction": "Cu(iPr-amd) + CH3 → Cu(CH3CH(CH2)NC(CH3)NCH(CH3)CH3) + CH4", "what": "Abstraction in the gas: CH3 takes H from C.", "abbreviations": {"iPr-amd": "N,N'-diisopropylacetamidinate, C8H17N2"}, "about": "One reaction of two uncharged molecules in the gas. The first is a precursor for atomic layer or chemical vapour deposition, a fragment of one or the product of its earlier exchanges, and the other a co-reactant, etchant, by-product or radical that it may meet. Such reactions run where doses overlap, and are only analogues of those on a surface. The reaction was listed by rule, so the same pair may react faster in another way, and its molecules may never have been made. Each is taken as a monomer, though some, such as BH3 and many of Al's, dimerise. Formulas show which atoms are joined, and no multiple bonds.", "method": {"program": "PySCF 2.15.1, in Gaussian basis sets with density fitting. Elements beyond Kr have scalar-relativistic core potentials, and lighter ones no relativity.", "search": "The learned potential OrbMol-v2 searched each molecule's shapes, conformers and spins. It sought the path from random guesses with the bonds half made, and by drawing the free molecules together, and followed each saddle down on both sides. Isomers of one complex are taken to interconvert freely.", "structures": "The lowest few forms of each molecule and the lowest path's saddles were relaxed in ωB97X-D3(BJ), in def2-TZVP with def2-SVP on C and H. So were that path's intermediates, and the reactants' complex and the deepest one where the potential binds them by over 34 kJ/mol, in one whole spin. That functional also gave the harmonic vibrations (by finite differences), the dipoles, the Mayer bond orders and the Hirshfeld charges, whose free atoms are spherical, spin-restricted Hartree–Fock ones.", "energies": "Single points on those structures in def2-TZVPD, with no counterpoise correction. ωB97M-V is the main method, and each molecule has the spin that is lowest in it. Open shells are unrestricted, and so is a singlet saddle, pair's complex or molecule with a partly filled d shell, where ωB97X-D3(BJ) finds that lower. Those states were tested for stability only in that functional, from which the others start. The d⁰ molecules of Cr, Ru and Os were tested too, unless a doubt says otherwise, but are taken as open shells only where all four functionals prefer that by 8 kJ/mol or more, since exact exchange favours it. Other singlet molecules are restricted and untested. r²SCAN has no exact exchange, and usually puts barriers too low. Spin–orbit coupling is left out, but for the levels of free O, OH and halogen atoms, which are from separate first-order PBE0 runs in our DFT code.", "thermal_terms": "Ideal gases at 1 bar, of rigid rotors with unscaled harmonic vibrations, each in one conformer. The entropy of modes under about 100 cm⁻¹ is damped by Grimme's formula. All the methods share these terms.", "rates": "Transition-state theory from the free reactants over each saddle, with Eckart's tunnelling. That is in series with their meeting, as hard spheres 5 Å across, and with the products' parting, by detailed balance with such a meeting (or for a single product, with its falling apart at kT/h). They're forward rates, in the limit of high pressure, with any complex in a steady state. An error of 10 kJ/mol changes one eightfold at 300 °C. The shared entropies' error can be tenfold too, and isn't in the spread."}, "known_errors": ["Against measurements on small molecules, ωB97M-V missed three of our five marks. Its reaction enthalpies are off by 7 kJ/mol on average (8%) in 27 cases with no transition metal, which passed, and by 20 (24%) in 14 with one, which missed. Its 16 rates of abstraction are off threefold on average, which passed. Its 12 other rates are off twentyfold, and their changes between like cases by 106%, which missed. The worst are its only two of transition metals: Ti(NMe2)4 with NH3 is ten million times too slow, for no known reason, and Fe(CO)4 with H2, which changes spin, 20,000 times too fast. Its 20 activation energies are off by 7 kJ/mol (42%), which missed. In that order CCSD(T), which lacks that Ti case, is off by 6%, 16%, elevenfold, eightfold and 21%. Four more cases have no calculated rate. Nearly all the rates are of silanes and germanes, and none is of Mo, W, Ru, Rh or Ir, nor of an exchange between centres, a silylation, an addition to an oxo or a transfer of O.", "In 47 random cases with a rate, most of them small, a separate search from other random starts gave one over ten times higher in 1 (2%), by 300,000 times, and over ten times lower in 2.", "DFT refines only the potential's lowest saddle for a stage, unless that fails. "], "molecules": {"Cu(iPr-amd)": {"spin": "singlet", "reacting_bonds": ["C–H 1.10 Å, order 0.97"], "charges_e": ["Cu +0.36", "C -0.13"], "dipole_D": 0.46, "symmetry_number": 2}, "CH3": {"spin": "doublet", "dipole_D": 0.0, "symmetry_number": 6}, "Cu(CH3CH(CH2)NC(CH3)NCH(CH3)CH3)": {"spin": "doublet", "charges_e": ["Cu +0.43"], "dipole_D": 2.92, "symmetry_number": 1}, "CH4": {"spin": "singlet", "reacting_bonds": ["C–H 1.10 Å, order 1.00"], "dipole_D": 0.0, "symmetry_number": 12}}, "of_which_zero_point_kJ_mol": 6.6, "reaction_entropy_at_298_K_J_mol_K": -14.1, "paths": [{"whole_spin": "doublet", "tries": 224, "path": "The lowest found. A lower one may exist.", "stages": [{"saddle_between": "the reactants' complex and the products' complex, by descents on the potential, whose saddle is like this one", "imaginary_mode_cm-1": "2067i", "enthalpy_over_the_free_reactants_at_298_K_kJ_mol": {"ωB97M-V": 37.3, "PW6B95-D3(BJ)": 24.9, "PBE0-D3(BJ)": 13.0, "r²SCAN-D4": -13.8, "range": "51.1 kJ/mol, 230% of their mean size", "signs": "differ"}, "of_which_zero_point_kJ_mol": -3.2, "entropy_at_298_K_J_mol_K": -155.3, "parting": ["C–H 1.41 Å, order 0.49"], "forming": ["C–H 1.36 Å, order 0.51"], "other_bonds_between_the_two": ["Cu–C 2.10 Å, order 0.46", "Cu–H 1.73 Å, order 0.24"], "charge_on_the_first_reactants_atoms_e": 0.06, "spin_on_them": 0.66, "structure_Å": "Cu 0.00 0.00 0.00; C -3.82 -0.55 -0.44; H -4.08 -1.60 -0.64; H -4.22 -0.26 0.54; H -4.34 0.07 -1.19; C -2.33 -0.32 -0.51; N -1.44 -1.27 -0.76; C -1.53 -2.64 -0.32; H -2.58 -2.97 -0.20; C -0.86 -3.56 -1.36; H -1.37 -3.47 -2.33; H -0.88 -4.61 -1.04; H 0.19 -3.25 -1.50; C -0.86 -2.76 1.04; H -1.39 -2.24 1.85; H -0.52 -3.77 1.35; H 0.29 -1.96 0.93; N -1.78 0.88 -0.31; C -2.52 2.12 -0.27; H -3.53 1.95 0.16; C -1.79 3.10 0.64; H -2.32 4.07 0.70; H -0.77 3.29 0.25; H -1.69 2.69 1.65; C -2.70 2.70 -1.68; H -3.26 3.64 -1.66; H -1.71 2.89 -2.13; H -3.23 1.99 -2.34; C 1.44 -1.24 0.89; H 2.08 -1.79 0.17; H 1.57 -0.11 0.72; H 1.78 -1.39 1.92"}], "lowest_complexes_found": [{"what": "the reactants' complex", "enthalpy_over_the_free_reactants_at_298_K_kJ_mol": {"ωB97M-V": -157.4, "PW6B95-D3(BJ)": -162.7, "PBE0-D3(BJ)": -169.9, "r²SCAN-D4": -188.4, "range": "31.0 kJ/mol, 18% of their mean size", "signs": "agree"}, "entropy_at_298_K_J_mol_K": -136.7, "parting": ["C–H 1.10 Å, order 0.96"], "forming": ["C–H 2.93 Å, order 0.00"], "other_bonds_between_the_two": ["Cu–C 1.92 Å, order 1.03"], "charge_on_the_first_reactants_atoms_e": 0.29, "spin_on_them": 0.86}]}], "rates": {"°C": [100, 200, 300, 400], "log10_rate_constant_cm3_per_molecule_and_s": {"ωB97M-V": [-18.4, -17.6, -17.0, -16.5], "PW6B95-D3(BJ)": [-16.8, -16.3, -15.9, -15.6], "PBE0-D3(BJ)": [-15.4, -15.2, -14.9, -14.7], "r²SCAN-D4": [-12.6, -12.8, -12.9, -12.9], "range": [5.8, 4.8, 4.1, 3.6]}, "ωB97M-V_log10_chance_per_collision": [-9.2, -8.5, -7.9, -7.4], "ωB97M-V_limited_at_300_°C_by": "a saddle", "ωB97M-V_tunnelling_factor_at_the_highest_saddle": [23.0, 6.3, 3.4, 2.4]}, "doubts": ["Some of these results are doubtful; see the notes after them."], "notes_on_the_results": {"doubts": ["At 100 °C and 1 bar a complex's free energy in ωB97M-V is 70 kJ/mol under both the free reactants' and the products'. So once collisions have cooled it the pair can be held there, and the products may come far more slowly than this rate, which counts only free reactants."]}, "run_times": ["search over shapes, conformers and spins, with the learned potential OrbMol-v2, 2 runs (27 to 28 atoms): 116 to 133 s each on 16 vCPUs (AMD EPYC).", "ωB97X-D3(BJ) relaxations and vibrations, and single points in four functionals, in PySCF, 3 runs (27 to 28 atoms): 2,602 to 4,356 s each on 16 vCPUs (AMD EPYC, Intel Xeon).", "search over shapes, conformers and spins, with the learned potential OrbMol-v2, 2 runs (4 to 5 atoms): 9 to 13 s each on 4 vCPUs (AMD EPYC, Intel Xeon).", "ωB97X-D3(BJ) relaxations and vibrations, and single points in four functionals, in PySCF, 2 runs (4 to 5 atoms): 15 to 17 s each on 4 vCPUs (AMD EPYC).", "search for a reaction's path, with the learned potential OrbMol-v2, 2 runs (32 atoms): 1,420 to 1,596 s each on 16 vCPUs (AMD EPYC).", "ωB97X-D3(BJ) saddle search and vibrations, and single points in four functionals, in PySCF (32 atoms): 2,543 s on 16 vCPUs (AMD EPYC).", "ωB97X-D3(BJ) relaxation of a complex, its vibrations, and single points in four functionals, in PySCF (32 atoms): 5,506 s on 16 vCPUs (Intel Xeon)."]}